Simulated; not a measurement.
{"property": "cleavage with guests", "host": "Mo", "host_structure": "bcc", "plane": "(1 0 0)", "guest": "Pt on Mo sites", "coverage": "2.52 per nm², which is 1 in 4 of the plane's own cells", "series": ["The cleavage of bcc Mo on (1 0 0), with guests on Mo sites, 1 in 4 cells", "The cleavage of bcc Mo on (1 0 0), with Pt on Mo sites"], "definition": "The guests lie in an ordered sheet at the cut. The work of separation is the energy to part the crystal at a cut, per unit area, and so is the sum of the two new faces' energies. The rigid one moves the two sides apart with no atom relaxed, and the traction is its slope with the opening. The relaxed work's change for each guest is the guest's energy on the new face less that in the crystal, which is the segregation energy in Rice and Wang's theory of embrittlement. A negative one weakens the crystal. The number of guests is fixed, as in a fast fracture, and every cell is neutral. The relaxed work takes them from their lowest form in the crystal to their lowest on a face, and the rigid one parts the crystal as it has relaxed around them. The rigid values are those of one cut. The cut one layer further along, or one that leaves the guests on the other half, can be weaker. Other defects of the same atoms in the crystal, such as an interstitial guest beside a vacancy, weren't searched, and may be lower. The z axis is the plane's normal, so a slab's upper face is (1 0 0).", "method": "r²SCAN in VASP 6.6.1 (a patched build), on 40 sites that are 15.8 Å thick, in a cell of 6.30 × 6.30 Å, with about 12.5 Å of vacuum once they're apart. The learned potential PET-MAD ranked the plane's cuts, of which r²SCAN's lowest was taken, and searched the clean faces for a reconstruction in this cell. It then relaxed the guest from the faces' outermost Mo sites, and from each sort of Mo site in the crystal, in 22 relaxations. r²SCAN relaxed the lowest forms, and every value and structure here is DFT's. In the crystal the plane's lattice and the cell's lean were held, and its height relaxed on the coarser mesh, so the traction at no opening isn't quite zero. Moments were tried with the guest in the crystal and on a face. In the guest's relaxations, the host's own atoms were given moments only on a face whose clean form has some. Proposed forms in which a layer peels off, or a whole dense plane of a clean face slides onto other sites, were left out, since in a metastable crystal they begin another phase. The slab's middle, with 8 of its atoms, was held as in the crystal. The rest was relaxed on 18 k-points, and the energy is on 49 k-points, with Methfessel–Paxton smearing of 0.16 eV and, where its faces differ, a dipole correction. A relaxation had that only if the slab has a gap and its two vacuum levels differ by over 1 eV. The closed cell has the same points in the plane, and its cut was opened by lengthening its third vector, with fewer points along that as it opens, which can move the curve's tail by up to 3% of the work. All values are from plane waves to 600 eV and the PAW datasets Mo_sv_GW and Pt_sv_GW. Stresses were corrected for the basis's Pulay stress. Moments, parallel on each face, were tried on any d elements among the atoms that lose bonds. A magnetic state is given if it's over 4 meV lower, so where moments are just setting in, a traction can be too high by a few per cent of the peak. PBEsol, RPBE and r²SCAN+rVV10 repeated the key energies, and the traction at r²SCAN's peak, as single points on its structures, strained to their own lattices, but for r²SCAN+rVV10, which is on r²SCAN's. The other functionals had the starting moments of r²SCAN's magnetic states, and tried no others. Bader's charges are from critic2. Neighbours are listed out to 3.33 Å, or to 1.22 times the nearest one's distance if that is more, and gaps are those on the k-mesh. There is no spin–orbit coupling, zero-point motion or temperature.", "known_errors": "On the cases calculated so far, the main method missed its check against published measurements, most of them taken from abstracts or at second hand: against solutes' measured enthalpies of segregation to elements' surfaces, the sign was right in 63 of 69. The size was off by 85% (0.33 eV) at the median of 30, and typically 1.7 times the measured one, and the order was right in 87% of the pairs whose measurements differ by over 30%. In a few tests, a finer k-mesh, a thicker slab or single points in a second code, our DFT code, moved a guest's change in the relaxed work by about 0.01 eV, or under 1% of its cell's work. A harder search of 9 random cases moved none by over 0.01 eV. Those forms are included, but a face, or a guest on a site, may have a lower one too. The changes in the rigid work and the traction depend far more on the guest's form, and on how it lies to the cut: with N in AlN, two equally low forms give the first as 0.0 and −1.0 eV. ", "doubts": ["Some of these results are doubtful; see the notes after them."], "change_in_the_relaxed_work_eV_per_guest": {"r2SCAN": -2.23, "PBEsol": -2.19, "RPBE": -2.18, "r2SCAN+rVV10": -2.21}, "agreement_on_that_change": "The methods agree on the sign. They span 0.05 eV, or 2% of their mean size.", "change_in_the_relaxed_work_percent": {"r2SCAN": -13.2, "PBEsol": -12.7, "RPBE": -14.5, "r2SCAN+rVV10": -11.9}, "change_in_the_rigid_work_eV_per_guest": {"r2SCAN": -2.23, "PBEsol": -2.13, "RPBE": -2.19, "r2SCAN+rVV10": -2.21}, "change_in_the_peak_traction_percent": {"r2SCAN": -11.9, "PBEsol": -10.5, "RPBE": -12.3, "r2SCAN+rVV10": -11.4}, "agreement_on_the_traction's_change": "The methods agree on the sign. They span 1.8 percentage points, or 16% of their mean size.", "relaxed_work_of_separation_J_per_m2": {"with_guests": {"r2SCAN": 5.91, "PBEsol": 6.18, "RPBE": 5.09, "r2SCAN+rVV10": 6.59}, "clean": {"r2SCAN": 6.81, "PBEsol": 7.08, "RPBE": 5.96, "r2SCAN+rVV10": 7.48}}, "peak_traction_GPa": {"with_guests": {"r2SCAN": 37.8, "PBEsol": 37.8, "RPBE": 32.6, "r2SCAN+rVV10": 39.5}, "clean": {"r2SCAN": 42.9, "PBEsol": 42.2, "RPBE": 37.1, "r2SCAN+rVV10": 44.6}}, "cut": {"bonds_broken_in_the_cell": "16 Mo–Mo of 2.73 Å, 8 Mo–Mo of 3.15 Å", "outermost_atoms": "4 Mo on both faces", "gap_between_its_atomic_planes_ang": 1.58}, "perfect_crystal_r2SCAN": {"space_group": "Im-3m (229)", "conventional_cell_to_which_the_indices_refer": {"a_ang": 3.151}, "atoms": [{"element": "Mo", "neighbours_ang": "8 Mo at 2.729, 6 Mo at 3.151", "bader_charge_e": 0.0}]}, "guest_in_the_crystal_r2SCAN": {"distance_from_the_cut's_middle_ang": 0.8, "neighbours_ang": "8 Mo at 2.781, 2 Mo at 3.087, 4 Mo at 3.151", "bader_charge_e": -1.34, "expansion_along_the_normal_ang": -0.01, "starts_on_the_coarser_mesh": [{"start": "one of the search's", "ended": "as the one given"}], "structure": {"cell_ang": [[6.303, 0.0, 0.0], [0.0, 6.303, 0.0], [0.0, 0.0, 15.746]], "atoms_ang": ["Mo 1.543 -1.543 0.812", "Mo 3.151 -3.151 2.299", "Mo 4.725 -4.725 3.934", "Mo 6.303 -6.303 5.518", "Mo 7.879 -7.879 7.086", "Mo 9.454 -9.454 8.678", "Mo 11.028 -11.028 10.237", "Mo 12.606 -12.606 11.772", "Mo 14.149 -14.149 13.359", "Mo 1.543 1.543 0.812", "Mo 3.151 0.000 2.363", "Mo 4.725 -1.578 3.934", "Mo 6.303 -3.151 5.514", "Mo 7.879 -4.727 7.086", "Mo 9.454 -6.303 8.657", "Mo 11.028 -7.881 10.237", "Mo 12.606 -9.454 11.808", "Mo 14.149 -11.063 13.359", "Mo 15.757 -12.606 14.958", "Mo 4.760 -1.543 0.812", "Mo 6.303 -3.151 2.363", "Mo 7.881 -4.725 3.934", "Mo 9.454 -6.303 5.514", "Mo 11.030 -7.879 7.086", "Mo 12.606 -9.454 8.657", "Mo 14.183 -11.028 10.237", "Mo 15.757 -12.606 11.808", "Mo 17.365 -14.149 13.359", "Mo 18.908 -15.757 14.958", "Mo 4.760 1.543 0.812", "Mo 6.303 0.000 2.399", "Mo 7.881 -1.578 3.934", "Mo 9.454 -3.151 5.493", "Mo 11.030 -4.727 7.086", "Mo 12.606 -6.303 8.653", "Mo 14.183 -7.881 10.237", "Mo 15.757 -9.454 11.872", "Mo 17.365 -11.063 13.359", "Mo 18.908 -12.606 14.958", "Pt 15.757 -15.757 14.958"]}}, "guest_on_a_face_r2SCAN": {"face": "upper", "height_over_the_host's_outermost_atom_ang": 0.01, "neighbours_ang": "4 Mo at 2.653, 1 Mo at 2.973, 2 Mo at 3.146, 2 Mo at 3.156", "bader_charge_e": -1.13, "work_function_eV": {"upper_face": 3.88, "lower_face": 3.97}, "starts_on_the_coarser_mesh": [{"start": "one of the search's", "ended": "as the one given"}], "structure": {"cell_ang": [[6.303, 0.0, 0.0], [0.0, 6.303, 0.0], [0.0, 0.0, 26.7]], "atoms_ang": ["Mo 1.743 -1.404 6.366", "Mo 3.141 -3.162 7.794", "Mo 4.730 -4.723 9.408", "Mo 6.302 -6.304 10.967", "Mo 7.879 -7.879 12.553", "Mo 9.454 -9.454 14.128", "Mo 11.028 -11.029 15.735", "Mo 12.606 -12.605 17.229", "Mo 14.147 -14.143 18.907", "Mo 1.406 1.406 6.367", "Mo 3.162 0.008 7.796", "Mo 4.724 -1.579 9.408", "Mo 6.303 -3.152 10.963", "Mo 7.879 -4.727 12.553", "Mo 9.454 -6.303 14.128", "Mo 11.029 -7.880 15.736", "Mo 12.606 -9.453 17.261", "Mo 14.145 -11.066 18.909", "Mo 15.760 -12.600 20.257", "Mo 4.557 -1.746 6.368", "Mo 6.311 -3.142 7.796", "Mo 7.878 -4.728 9.409", "Mo 9.454 -6.303 10.963", "Mo 11.030 -7.879 12.553", "Mo 12.606 -9.454 14.128", "Mo 14.185 -11.026 15.736", "Mo 15.758 -12.606 17.261", "Mo 17.369 -14.146 18.908", "Mo 18.914 -15.754 20.257", "Mo 4.899 1.743 6.366", "Mo 6.295 -0.008 7.803", "Mo 7.882 -1.573 9.408", "Mo 9.453 -3.152 10.954", "Mo 11.030 -4.727 12.553", "Mo 12.606 -6.303 14.128", "Mo 14.182 -7.881 15.735", "Mo 15.757 -9.455 17.293", "Mo 17.371 -11.064 18.907", "Mo 18.901 -12.613 20.247", "Pt 15.758 -15.756 20.265"]}}, "clean_slab_r2SCAN": {"work_function_eV": 3.97, "largest_move_from_the_crystal's_sites_ang": 0.27, "gain_over_the_plane's_own_cell_by_reconstructing_J_per_m2": 0.15}, "rigid_opening_with_guests_r2SCAN": {"columns": ["opening_ang", "energy_J_per_m2", "traction_GPa", "largest_moment_muB"], "rows": ["0 | 0.0 | 0.22 | –", "0.25 | 0.352 | 25.8 | –", "0.45 | 0.97 | 34.9 | –", "0.65 | 1.705 | 37.8 | –", "0.9 | 2.632 | 35.7 | –", "1.4 | 4.19 | 26.0 | –", "2.2 | 5.624 | 11.6 | 0.59", "apart | 6.672 | – | 0.64"]}, "rigid_opening_clean_r2SCAN": {"columns": ["opening_ang", "energy_J_per_m2", "traction_GPa", "largest_moment_muB"], "rows": ["0 | 0.0 | -0.46 | –", "0.25 | 0.418 | 31.0 | –", "0.45 | 1.153 | 40.9 | –", "0.65 | 2.0 | 42.9 | –", "0.9 | 3.052 | 40.6 | –", "1.4 | 4.792 | 29.3 | –", "2.2 | 6.391 | 12.4 | 0.62", "apart | 7.573 | – | 0.74"]}, "notes_on_the_results": {"doubts": ["From either of two starts, a single point for PBEsol's value kept under half the moments of the state that it repeats, so it may be another magnetic state's.", "From either of two starts, a single point for RPBE's value kept under half the moments of the state that it repeats, so it may be another magnetic state's.", "r²SCAN gave the host's atoms at the faces moments of up to 0.74 μB, though the crystal isn't a magnet. It tends to overstate metals' magnetism."]}, "run_times": ["r²SCAN relaxation of the crystal, in VASP (1 atoms): 178 s on 16 vCPUs (AMD EPYC).", "a search of cuts and their faces on the learned potential PET-MAD (10 atoms): 68 s on 16 vCPUs (Intel Xeon).", "r²SCAN relaxation of a slab, in VASP (10 atoms): 504 s on 16 vCPUs (AMD EPYC).", "r²SCAN trial of moments, in VASP (10 atoms): 2,384 s on 16 vCPUs (AMD EPYC).", "r²SCAN relaxation of a slab, from a shake, in VASP (10 atoms): 1,091 s on 16 vCPUs (AMD EPYC).", "a search of faces in a wider cell on the learned potential PET-MAD (40 atoms): 252 s on 16 vCPUs (Intel Xeon).", "r²SCAN relaxation of a slab, in VASP, 3 runs (40 atoms): 1,081 to 4,825 s each on 32 vCPUs (AMD EPYC).", "r²SCAN trial of moments, in VASP, 3 runs (40 atoms): 3,117 to 6,161 s each on 32 vCPUs (AMD EPYC, Intel Xeon).", "r²SCAN relaxation of a slab, from a shake, in VASP (40 atoms): 6,433 s on 32 vCPUs (AMD EPYC).", "a search of a guest's sites on the learned potential PET-MAD (40 atoms): 89 s on 16 vCPUs (AMD EPYC).", "r²SCAN single point of the closed cell, in VASP, 3 runs (40 atoms): 1,000 to 1,833 s each on 32 vCPUs (AMD EPYC).", "r²SCAN single point of a slab, in VASP, 4 runs (40 atoms): 3,921 to 6,173 s each on 32 vCPUs (AMD EPYC, Intel Xeon).", "r²SCAN single point of a partly opened cut, in VASP, 12 runs (40 atoms): 1,356 to 10,051 s each on 32 vCPUs (AMD EPYC, Intel Xeon).", "PBEsol relaxation of the crystal, in VASP (1 atoms): 78 s on 16 vCPUs (AMD EPYC).", "PBEsol single point of the closed cell, in VASP, 2 runs (40 atoms): 855 to 935 s each on 32 vCPUs (AMD EPYC, Intel Xeon).", "PBEsol single point of a slab, in VASP, 6 runs (40 atoms): 1,994 to 5,622 s each on 32 vCPUs (AMD EPYC).", "PBEsol single point of a partly opened cut, in VASP, 2 runs (40 atoms): 907 to 1,227 s each on 32 vCPUs (AMD EPYC, Intel Xeon).", "RPBE relaxation of the crystal, in VASP (1 atoms): 36 s on 16 vCPUs (AMD EPYC).", "RPBE single point of the closed cell, in VASP, 2 runs (40 atoms): 942 to 1,410 s each on 32 vCPUs (Intel Xeon).", "RPBE single point of a slab, in VASP, 6 runs (40 atoms): 1,734 to 8,232 s each on 32 vCPUs (AMD EPYC, Intel Xeon).", "RPBE single point of a partly opened cut, in VASP, 2 runs (40 atoms): 847 to 1,044 s each on 32 vCPUs (AMD EPYC).", "r²SCAN+rVV10 single point of the closed cell, in VASP, 2 runs (40 atoms): 1,224 to 1,259 s each on 32 vCPUs (AMD EPYC).", "r²SCAN+rVV10 single point of a slab, in VASP, 4 runs (40 atoms): 1,966 to 10,854 s each on 32 vCPUs (AMD EPYC, Intel Xeon).", "r²SCAN+rVV10 single point of a partly opened cut, in VASP, 2 runs (40 atoms): 1,496 to 1,623 s each on 32 vCPUs (AMD EPYC).", "r²SCAN relaxation of the crystal with its guest, in VASP (40 atoms): 2,862 s on 32 vCPUs (AMD EPYC)."]}